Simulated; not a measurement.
{"reaction": "Pt(OH)Cl(CO)2 + H2O → Pt(OH)2(CO)2 + HCl", "what": "Protolysis in the gas: the OH of H2O takes the place of Cl on Pt, and that leaves with its H.", "about": "One reaction of two uncharged molecules in the gas. The first is a precursor for atomic layer or chemical vapour deposition, a fragment of one or the product of its earlier exchanges, and the other a co-reactant, etchant, by-product or radical that it may meet. Such reactions run where doses overlap, and are only analogues of those on a surface. The reaction was listed by rule, so the same pair may react faster in another way, and its molecules may never have been made. Each is taken as a monomer, though some, such as BH3 and many of Al's, dimerise. Formulas show which atoms are joined, and no multiple bonds.", "method": {"program": "PySCF 2.15.1, in Gaussian basis sets with density fitting. Elements beyond Kr have scalar-relativistic core potentials, and lighter ones no relativity.", "search": "The learned potential OrbMol-v2 searched each molecule's shapes, conformers and spins. It sought the path from random guesses with the bonds half made, and by drawing the free molecules together, and followed each saddle down on both sides. Isomers of one complex are taken to interconvert freely.", "structures": "The lowest few forms of each molecule and the lowest path's saddles were relaxed in ωB97X-D3(BJ), in def2-TZVP with def2-SVP on C and H. So were that path's intermediates, and the reactants' complex and the deepest one where the potential binds them by over 34 kJ/mol, in one whole spin. That functional also gave the harmonic vibrations (by finite differences), the dipoles, the Mayer bond orders and the Hirshfeld charges, whose free atoms are spherical, spin-restricted Hartree–Fock ones.", "energies": "Single points on those structures in def2-TZVPD, with no counterpoise correction. ωB97M-V is the main method, and each molecule has the spin that is lowest in it. Open shells are unrestricted, and so is a singlet saddle, pair's complex or molecule with a partly filled d shell, where ωB97X-D3(BJ) finds that lower. Those states were tested for stability only in that functional, from which the others start. The d⁰ molecules of Cr, Ru and Os were tested too, unless a doubt says otherwise, but are taken as open shells only where all four functionals prefer that by 8 kJ/mol or more, since exact exchange favours it. Other singlet molecules are restricted and untested. r²SCAN has no exact exchange, and usually puts barriers too low. Spin–orbit coupling is left out, but for the levels of free O, OH and halogen atoms, which are from separate first-order PBE0 runs in our DFT code.", "CCSD(T)": "On restricted Hartree–Fock orbitals with a frozen core, in def2-TZVPP, plus MP2's change on going to def2-QZVPP. It isn't extrapolated to a complete basis. Transition metals' outer s and p shells, and the d shells of Ga to Br and In to I, are correlated in these valence bases with no counterpoise correction, which overbinds their saddles and complexes (by up to 26 kJ/mol, or 39%, in a few tests in MP2).", "thermal_terms": "Ideal gases at 1 bar, of rigid rotors with unscaled harmonic vibrations, each in one conformer. The entropy of modes under about 100 cm⁻¹ is damped by Grimme's formula. All the methods share these terms."}, "known_errors": ["Against measurements on small molecules, ωB97M-V missed three of our five marks. Its reaction enthalpies are off by 7 kJ/mol on average (8%) in 27 cases with no transition metal, which passed, and by 20 (24%) in 14 with one, which missed. Its 16 rates of abstraction are off threefold on average, which passed. Its 12 other rates are off twentyfold, and their changes between like cases by 106%, which missed. The worst are its only two of transition metals: Ti(NMe2)4 with NH3 is ten million times too slow, for no known reason, and Fe(CO)4 with H2, which changes spin, 20,000 times too fast. Its 20 activation energies are off by 7 kJ/mol (42%), which missed. In that order CCSD(T), which lacks that Ti case, is off by 6%, 16%, elevenfold, eightfold and 21%. Four more cases have no calculated rate. Nearly all the rates are of silanes and germanes, and none is of Mo, W, Ru, Rh or Ir, nor of an exchange between centres, a silylation, an addition to an oxo or a transfer of O.", "In 47 random cases with a rate, most of them small, a separate search from other random starts gave one over ten times higher in 1 (2%), by 300,000 times, and over ten times lower in 2.", "DFT refines only the potential's lowest saddle for a stage, unless that fails. "], "molecules": {"Pt(OH)Cl(CO)2": {"spin": "singlet", "reacting_bonds": ["Pt–Cl 2.28 Å, order 0.80"], "charges_e": ["Pt +0.36"], "dipole_D": 4.09, "symmetry_number": 1}, "H2O": {"spin": "singlet", "reacting_bonds": ["H–O 0.96 Å, order 1.00"], "dipole_D": 2.05, "symmetry_number": 2}, "Pt(OH)2(CO)2": {"spin": "singlet", "reacting_bonds": ["Pt–O 1.94 Å, order 0.87"], "charges_e": ["Pt +0.40"], "dipole_D": 4.18, "symmetry_number": 1}, "HCl": {"spin": "singlet", "reacting_bonds": ["H–Cl 1.28 Å, order 0.99"], "dipole_D": 1.26, "symmetry_number": 1}}, "reaction_enthalpy_at_298_K_kJ_mol": {"ωB97M-V": 89.0, "PW6B95-D3(BJ)": 88.1, "PBE0-D3(BJ)": 88.2, "r²SCAN-D4": 76.3, "CCSD(T)": 85.7, "range": "12.7 kJ/mol, 15% of their mean size", "signs": "agree"}, "of_which_zero_point_kJ_mol": -5.4, "reaction_entropy_at_298_K_J_mol_K": -0.3, "ωB97M-V_reaction_free_energy_at_1_bar_kJ_mol": {"100 °C": 89.1, "200 °C": 89.0, "300 °C": 88.8, "400 °C": 88.5}, "paths": [{"whole_spin": "singlet", "tries": 352, "path": "The lowest found, which DFT didn't confirm whole, so it has no rate. A lower one may exist.", "stages": [{"no_saddle_in_DFT": "The potential has one between the reactants' complex and an intermediate that of the reacting bonds has only the old H–O and the new Pt–O. DFT converged one from it, but its descents didn't reach those minima.", "electronic_energy_of_the_potentials_saddle_over_the_free_reactants_kJ_mol": {"ωB97M-V": 58.2, "PW6B95-D3(BJ)": 62.1, "PBE0-D3(BJ)": 59.3, "r²SCAN-D4": 54.1, "range": "8.0 kJ/mol, 14% of their mean size", "signs": "agree"}}, {"no_saddle_in_DFT": "The potential has one between an intermediate that of the reacting bonds has only the old H–O and the new Pt–O and the products' complex. DFT converged one from it, but its descents didn't reach those minima.", "electronic_energy_of_the_potentials_saddle_over_the_free_reactants_kJ_mol": {"ωB97M-V": 55.1, "PW6B95-D3(BJ)": 60.4, "PBE0-D3(BJ)": 51.6, "r²SCAN-D4": 44.4, "range": "16.0 kJ/mol, 30% of their mean size", "signs": "agree"}}], "lowest_complexes_found": [{"what": "the reactants' complex", "enthalpy_over_the_free_reactants_at_298_K_kJ_mol": {"ωB97M-V": -33.0, "PW6B95-D3(BJ)": -28.9, "PBE0-D3(BJ)": -30.5, "r²SCAN-D4": -30.0, "range": "4.1 kJ/mol, 13% of their mean size", "signs": "agree"}, "entropy_at_298_K_J_mol_K": -126.6, "parting": ["Pt–Cl 2.28 Å, order 0.80", "H–O 0.98 Å, order 0.96"], "forming": ["Pt–O 3.36 Å, order 0.02", "H–Cl 4.30 Å, order 0.00"], "charge_on_the_first_reactants_atoms_e": 0.07}]}], "run_times": ["search over shapes, conformers and spins, with the learned potential OrbMol-v2, 4 runs (2 to 9 atoms): 10 to 45 s each on 4 vCPUs (AMD EPYC, Intel Xeon).", "ωB97X-D3(BJ) relaxations and vibrations, and single points in four functionals, in PySCF (8 atoms): 3,288 s on 16 vCPUs (Intel Xeon).", "ωB97X-D3(BJ) relaxations and vibrations, and single points in four functionals, in PySCF, 2 runs (2 to 3 atoms): 8 to 18 s each on 4 vCPUs (AMD EPYC).", "ωB97X-D3(BJ) relaxations and vibrations, and single points in four functionals, in PySCF (9 atoms): 626 s on 8 vCPUs (AMD EPYC).", "search for a reaction's path, with the learned potential OrbMol-v2, 3 runs (11 atoms): 291 to 354 s each on 16 vCPUs (AMD EPYC, Intel Xeon).", "ωB97X-D3(BJ) saddle search and vibrations, and single points in four functionals, in PySCF, 2 runs (11 atoms): 3,840 to 6,311 s each on 8 vCPUs (AMD EPYC, Intel Xeon).", "ωB97X-D3(BJ) relaxation of a complex, its vibrations, and single points in four functionals, in PySCF (11 atoms): 1,040 s on 8 vCPUs (Intel Xeon).", "ωB97X-D3(BJ) relaxation of a complex, in PySCF (11 atoms): 723 s on 8 vCPUs (Intel Xeon).", "CCSD(T) in a triple-zeta basis, and MP2 in that and a quadruple-zeta one, in PySCF, 2 runs (8 to 9 atoms): 924 to 1,037 s each on 16 vCPUs (Intel Xeon).", "CCSD(T) in a triple-zeta basis, and MP2 in that and a quadruple-zeta one, in PySCF, 2 runs (2 to 3 atoms): 4 to 5 s each on 4 vCPUs (AMD EPYC)."]}